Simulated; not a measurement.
{"formula": "La6PdCl11", "space_group": "C2/m", "property": "effective masses", "method": {"name": "r²SCAN+rVV10 without spin–orbit coupling or phonons, as the bare bands' conductivity masses, averaged over each edge's carriers at 300 K", "program": "The DFT code and BoltzTraP2 26.3.1", "known_error": "We have no test on magnets, whose masses depend strongly on the functional."}, "notes": ["A carrier's mass is the harmonic mean over directions.", "The distance to the next band is the least at one k-point, among the states within 0.1 eV of the edge.", "A density-of-states mass is that of one band with both spins which would hold as many carriers.", "The moments are held in their order, which a real crystal may have lost at 300 K. Another order, even of nearly the same energy, can halve or double a heavy mass.", "Coordinates of k are in the reciprocal axes of the conventional cell.", "The remaining notes are on the crystal's structure and ground state.", "r²SCAN+rVV10 can choose the wrong magnetic order, or give one to a crystal that really has none."], "caution": "Some of these results are doubtful; see the notes after them.", "structure": {"cell": {"a": 10.411, "b": 12.876, "c": 7.5, "beta": 94.7}, "sites": [["La", "4i", 0.2015, 0, 0.245], ["La", "8j", 0.1384, 0.1564, 0.7672], ["Pd", "2a", 0, 0, 0], ["Cl", "2c", 0, 0, 0.5], ["Cl", "4i", 0.3119, 0, 0.6335], ["Cl", "8j", 0.1248, 0.2181, 0.3625], ["Cl", "8j", 0.1509, 0.356, 0.9455]], "relaxed_in": "r²SCAN+rVV10", "starting_structure": "a guess, made by putting other elements into another crystal's structure, and relaxing or resizing it with learned potentials"}, "values": {"electron_mass_mₑ": 1.9, "electron_masses_by_direction_mₑ": {"at 2° from c": 0.75, "at 2° from the normal to the bc plane": 6.4, "along b": 9.8}, "electron_density_of_states_mass_mₑ": 2.5, "effective_density_of_conduction_states_at_300_K_per_cm3": 1e+20, "conduction_bottom_at": "near k = (0.48, 0, 0.23)", "distance_to_the_next_conduction_band_of_its_spin_eV": 0.16, "distance_to_the_conduction_bottom_of_the_other_spin_eV": 0.14, "hole_mass_mₑ": 2.3, "hole_masses_by_direction_mₑ": {"along c": 0.9, "normal to the bc plane": 7.4, "along b": 23}, "hole_density_of_states_mass_mₑ": 3.2, "effective_density_of_valence_states_at_300_K_per_cm3": 1.4e+20, "valence_top_at": "Γ", "distance_to_the_next_valence_band_of_its_spin_eV": 0.56, "distance_to_the_valence_top_of_the_other_spin_eV": 0.48}, "ground_state": {"method": "r²SCAN+rVV10", "program": "dft", "energy_above_hull_meV_per_atom": 5, "magnetic_order": "ferromagnetic", "kind_of_order_is_decided_in_this_method": false}, "notes_on_the_results": {"notes": ["HSE06 puts the valence top at zone-boundary point k = (0, 0, 0.5), so the holes' masses may differ from these.", "The gap of these bands, 0.15 eV, is well under HSE06's, 0.37, so their edges may be other states than the real ones, or have other shapes.", "The remaining notes are on the crystal's structure and ground state.", "The magnetic order is undecided, since a rougher run with opposed spins, which are slight within the atomic spheres, ended near or below parallel spins and wasn't followed up.", "In r²SCAN+rVV10, a gap as narrow as this crystal's is often half the real one, or less."]}, "run_times": {"this_property": ["r²SCAN+rVV10 single point with band energies, 6 runs (18 atoms, 80 k-points, spin-polarised): from 29 s (bands at 1 k-point) to 2.9 min (bands at 269 k-points) on 16 vCPUs, summing to 9.7 min.", "BoltzTraP2, band interpolation and Boltzmann transport (18 atoms, 15 bands, 525 irreducible k-points): 4 s on 4 vCPUs (Intel Xeon).", "Together these used 2.6 vCPU-hours."]}}